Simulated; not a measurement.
{"reaction": "AlF3 + SiF2 → Al(SiF3)F2", "what": "Insertion in the gas: SiF2 inserts into the Al–F bond.", "about": "One reaction of two uncharged molecules in the gas. The first is a precursor for atomic layer or chemical vapour deposition, a fragment of one or the product of its earlier exchanges, and the other a co-reactant, etchant, by-product or radical that it may meet. Such reactions run where doses overlap, and are only analogues of those on a surface. The reaction was listed by rule, so the same pair may react faster in another way, and its molecules may never have been made. Each is taken as a monomer, though some, such as BH3 and many of Al's, dimerise. Formulas show which atoms are joined, and no multiple bonds.", "method": {"program": "PySCF 2.15.1, in Gaussian basis sets with density fitting. Elements beyond Kr have scalar-relativistic core potentials, and lighter ones no relativity.", "search": "The learned potential OrbMol-v2 searched each molecule's shapes, conformers and spins. It sought the path from random guesses with the bonds half made, and by drawing the free molecules together, and followed each saddle down on both sides. Isomers of one complex are taken to interconvert freely.", "structures": "The lowest few forms of each molecule and the lowest path's saddles were relaxed in ωB97X-D3(BJ), in def2-TZVP with def2-SVP on C and H. So were that path's intermediates, and the reactants' complex and the deepest one where the potential binds them by over 34 kJ/mol, in one whole spin. That functional also gave the harmonic vibrations (by finite differences), the dipoles, the Mayer bond orders and the Hirshfeld charges, whose free atoms are spherical, spin-restricted Hartree–Fock ones.", "energies": "Single points on those structures in def2-TZVPD, with no counterpoise correction. ωB97M-V is the main method, and each molecule has the spin that is lowest in it. Open shells are unrestricted, and so is a singlet saddle, pair's complex or molecule with a partly filled d shell, where ωB97X-D3(BJ) finds that lower. Those states were tested for stability only in that functional, from which the others start. The d⁰ molecules of Cr, Ru and Os were tested too, unless a doubt says otherwise, but are taken as open shells only where all four functionals prefer that by 8 kJ/mol or more, since exact exchange favours it. Other singlet molecules are restricted and untested. r²SCAN has no exact exchange, and usually puts barriers too low. Spin–orbit coupling is left out, but for the levels of free O, OH and halogen atoms, which are from separate first-order PBE0 runs in our DFT code.", "CCSD(T)": "On restricted Hartree–Fock orbitals with a frozen core, in def2-TZVPP, plus MP2's change on going to def2-QZVPP. It isn't extrapolated to a complete basis. Transition metals' outer s and p shells, and the d shells of Ga to Br and In to I, are correlated in these valence bases with no counterpoise correction, which overbinds their saddles and complexes (by up to 26 kJ/mol, or 39%, in a few tests in MP2).", "thermal_terms": "Ideal gases at 1 bar, of rigid rotors with unscaled harmonic vibrations, each in one conformer. The entropy of modes under about 100 cm⁻¹ is damped by Grimme's formula. All the methods share these terms.", "rates": "Transition-state theory from the free reactants over each saddle, with Eckart's tunnelling. That is in series with their meeting, as hard spheres 5 Å across, and with the products' parting, by detailed balance with such a meeting (or for a single product, with its falling apart at kT/h). They're forward rates, in the limit of high pressure, with any complex in a steady state. An error of 10 kJ/mol changes one eightfold at 300 °C. The shared entropies' error can be tenfold too, and isn't in the spread."}, "known_errors": ["Against measurements on small molecules, ωB97M-V missed three of our five marks. Its reaction enthalpies are off by 7 kJ/mol on average (8%) in 27 cases with no transition metal, which passed, and by 20 (24%) in 14 with one, which missed. Its 16 rates of abstraction are off threefold on average, which passed. Its 12 other rates are off twentyfold, and their changes between like cases by 106%, which missed. The worst are its only two of transition metals: Ti(NMe2)4 with NH3 is ten million times too slow, for no known reason, and Fe(CO)4 with H2, which changes spin, 20,000 times too fast. Its 20 activation energies are off by 7 kJ/mol (42%), which missed. In that order CCSD(T), which lacks that Ti case, is off by 6%, 16%, elevenfold, eightfold and 21%. Four more cases have no calculated rate. Nearly all the rates are of silanes and germanes, and none is of Mo, W, Ru, Rh or Ir, nor of an exchange between centres, a silylation, an addition to an oxo or a transfer of O.", "In 47 random cases with a rate, most of them small, a separate search from other random starts gave one over ten times higher in 1 (2%), by 300,000 times, and over ten times lower in 2.", "DFT refines only the potential's lowest saddle for a stage, unless that fails. "], "molecules": {"AlF3": {"spin": "singlet", "reacting_bonds": ["Al–F 1.64 Å, order 1.15"], "charges_e": ["Al +0.86"], "dipole_D": 0.0, "symmetry_number": 6}, "SiF2": {"spin": "singlet", "dipole_D": 1.09, "symmetry_number": 2}, "Al(SiF3)F2": {"spin": "singlet", "reacting_bonds": ["Al–Si 2.42 Å, order 0.92", "Si–F 1.59 Å, order 1.15"], "charges_e": ["Al +0.67", "Si +0.46"], "dipole_D": 0.33, "symmetry_number": 2}}, "the_parted_bond_in_the_product": "Al–F 3.35 Å, order 0.02", "reaction_enthalpy_at_298_K_kJ_mol": {"ωB97M-V": -94.7, "PW6B95-D3(BJ)": -108.7, "PBE0-D3(BJ)": -123.8, "r²SCAN-D4": -125.9, "CCSD(T)": -106.6, "range": "31.2 kJ/mol, 28% of their mean size", "signs": "agree"}, "of_which_zero_point_kJ_mol": 7.7, "reaction_entropy_at_298_K_J_mol_K": -152.0, "ωB97M-V_reaction_free_energy_at_1_bar_kJ_mol": {"100 °C": -37.3, "200 °C": -21.3, "300 °C": -5.3, "400 °C": 10.5}, "paths": [{"whole_spin": "singlet", "tries": 64, "path": "The lowest found. A lower one may exist.", "lowest_complexes_found": [{"what": "the reactants' complex", "enthalpy_over_the_free_reactants_at_298_K_kJ_mol": {"ωB97M-V": -37.6, "PW6B95-D3(BJ)": -44.7, "PBE0-D3(BJ)": -50.6, "r²SCAN-D4": -52.3, "range": "14.7 kJ/mol, 32% of their mean size", "signs": "agree"}, "entropy_at_298_K_J_mol_K": -128.4, "parting": ["Al–F 1.66 Å, order 1.08"], "forming": ["Al–Si 2.60 Å, order 0.51", "Si–F 3.22 Å, order 0.00"], "charge_on_the_first_reactants_atoms_e": -0.31}]}], "rates": {"no_saddle": "The methods enter only by the reaction's free energy, so their agreement says nothing of the rate's error.", "°C": [100, 200, 300, 400], "log10_rate_constant_cm3_per_molecule_and_s": {"hard spheres": [-9.4, -9.4, -9.3, -9.3]}, "ωB97M-V_log10_chance_per_collision": [0.0, 0.0, 0.0, 0.0], "ωB97M-V_limited_at_300_°C_by": "the reactants' meeting, so this is only a ceiling, and the need to line up can make the real rate far lower"}, "doubts": ["A single product has to lose its energy in collisions, so at a reactor's low pressure the rate can be far lower, or the product may fall apart in another way."], "run_times": ["search over shapes, conformers and spins, with the learned potential OrbMol-v2, 3 runs (3 to 7 atoms): 10 to 17 s each on 4 vCPUs (AMD EPYC, Intel Xeon).", "ωB97X-D3(BJ) relaxations and vibrations, and single points in four functionals, in PySCF, 2 runs (3 to 4 atoms): 40 to 55 s each on 4 vCPUs (AMD EPYC).", "ωB97X-D3(BJ) relaxations and vibrations, and single points in four functionals, in PySCF, 2 runs (7 atoms): 145 to 233 s each on 8 vCPUs (AMD EPYC).", "search for a reaction's path, with the learned potential OrbMol-v2 (7 atoms): 88 s on 16 vCPUs (AMD EPYC).", "ωB97X-D3(BJ) single points along a path, in PySCF (7 atoms): 77 s on 8 vCPUs (AMD EPYC).", "ωB97X-D3(BJ) relaxation of a complex, its vibrations, and single points in four functionals, in PySCF (7 atoms): 175 s on 8 vCPUs (AMD EPYC).", "CCSD(T) in a triple-zeta basis, and MP2 in that and a quadruple-zeta one, in PySCF, 2 runs (3 to 4 atoms): 43 s each on 4 vCPUs (AMD EPYC).", "CCSD(T) in a triple-zeta basis, and MP2 in that and a quadruple-zeta one, in PySCF (7 atoms): 346 s on 8 vCPUs (AMD EPYC)."]}